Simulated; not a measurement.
{"material": "Cmc2₁ Si₂N₂O(110) on I4/mmm Ca₂ZnN₂(001)", "family": "junctions of semiconductors and insulators", "design": {"substrate": "Ca2ZnN2", "film": "Si2N2O", "fit": 1}, "method": "One abrupt interface between two stoichiometric slabs in vacuum, at 0 K, with the film strained to the substrate. Indices are on the axes of each space group's standard setting. Each crystal was relaxed beforehand in r²SCAN+rVV10 in VASP. The learned potential PET-MAD ranked its faces and endings, and with D3 chose the arrangement, and but for magnetic metals and some other magnets set the film's thinning and inner displacements and each slab's far face, which DFT holds as they are. r²SCAN+rVV10 in our DFT code (PAW, 480 eV, dipole correction) relaxed up to 6 Å on each side of the interface, and the same atoms of each slab alone, for up to three pairs of endings. The values are those of the pair with the highest work of separation less the cost of its two cuts, which is the potential's less what the bare slabs gain in DFT. Band edges are those of the unstrained bulk crystals in HSE06, plus any spin–orbit shift from r²SCAN in VASP, lined up by the atoms' potentials in each slab's middle, and followed to the interface along any field there.", "check_against_measurements": {"summary": "The valence offsets were compared with published measurements on 103 pairs, whatever face was measured, and the conduction offsets on 40, many of them derived from measured gaps. They were 0.91 and 0.93 eV off (root mean square). Half of the valence offsets were within 0.38 eV, but 19 missed by over 1 eV, and the worst by 3.9 eV. Sorted afterwards, those with a face that is said to be made neutral by a partly filled plane, or with a warning of a field, did no better than predicting no change, and those with a gap of over 6 eV were about 1.2 eV off. The work and the dipole are unchecked. About a fifth of the library was added after this comparison: most of its magnets, ordered alloys and semimetals, every crystal of over 24 atoms, and those with Pr, Nd or a noble gas.", "properties": {"valence offset": {"bar": "missed, with a mean error in a change of 0.92 eV, against a bar of 0.35 and 1.76 for predicting no change", "least_change_taken_as_resolved": "0.95 eV"}, "conduction offset": {"bar": "missed, with a mean error in a change of 0.70 eV, against a bar of 0.35 and 1.42 for predicting no change", "least_change_taken_as_resolved": "0.95 eV"}}}, "known_limit": "Our DFT code often warns that a k-mesh, which is shifted off Γ, lacks the crystal's symmetry. For 107 bulk crystals with that warning, the HSE06 gaps were within 0.1 eV of VASP's. Its effect on the slabs is untested.", "warnings": ["Nothing tests how far the two crystals would react in time, or whether this interface could be grown. Other faces, endings or oxygen contents can give very different values."], "substrate": {"formula": "Ca2ZnN2", "space_group": "I4/mmm", "lattice_lengths_A": [3.563, 3.563, 12.53], "face": "(001)", "cells_in_the_ending": 1, "outer_planes_before_relaxing": "CaN, Zn at 2.0 Å", "on_the_relaxed_bare_face": "each element's outermost atom lies at a depth of 0.0 Å for Ca, 0.2 Å for N and 2.0 Å for Zn", "hse06_gap_eV": 1.6, "r2scan_rvv10_gap_without_spin_orbit_coupling_eV": 0.94, "spin_orbit_coupling_included": true, "bare_ionisation_energy_eV": 2.53, "bare_electron_affinity_eV": 0.93}, "film": {"formula": "Si2N2O", "space_group": "Cmc2_1", "lattice_lengths_A": [8.874, 5.489, 4.849], "face": "(110)", "cells_in_the_ending": 1, "outer_planes_before_relaxing": "SiN, O at 0.6 Å, N at 1.2 Å, Si₂ at 1.6 Å", "on_the_relaxed_bare_face": "each element's outermost atom lies at a depth of 0.0 Å for N, 0.4 Å for Si and 0.5 Å for O", "note": "The lattice lengths are the unstrained crystal's, and the bare levels the strained film's.", "hse06_gap_eV": 6.65, "r2scan_rvv10_gap_without_spin_orbit_coupling_eV": 5.54, "spin_orbit_coupling_included": false, "bare_ionisation_energy_eV": 7.77, "bare_electron_affinity_eV": 1.12}, "fit": "1 cell of Si₂N₂O(110) on 2 of Ca₂ZnN₂(001), with [1-10] along [1-10], in 25.4 Å² and 80 atoms; the film is strained by +3.9% and −3.4% in the plane and +0.6% along its normal", "values": {"valence_offset_eV": -1.52, "conduction_offset_eV": 3.53, "work_of_separation_J_per_m2": 2.84, "shortest_distance_across_A": 1.76, "interface_dipole_eV": 3.73, "alignment": "straddling (type I), with the lower conduction edge in Ca₂ZnN₂ and the higher valence edge in Ca₂ZnN₂"}, "standard_errors": {}, "definitions": {"valence_offset_eV": "The film's valence edge less the substrate's.", "conduction_offset_eV": "The film's conduction edge less the substrate's.", "work_of_separation_J_per_m2": "The energy to part the interface into two relaxed slabs, with the film still strained.", "shortest_distance_across_A": "The shortest distance between an atom of the substrate and one of the film.", "interface_dipole_eV": "How far joining raises the film's levels against the substrate's, from where a common vacuum level puts them."}, "search": ["the learned potential PET-MAD, with D3's dispersion, relaxed 32 placings, and has a work of separation of 2.82 J/m² for this one", "Ca₂ZnN₂ ends, before relaxing and in one cell of its face, in CaN, Zn at 2.0 Å", "Si₂N₂O ends, before relaxing and in one cell of its face, in SiN, O at 0.6 Å, N at 1.2 Å, Si₂ at 1.6 Å"], "other_endings": [], "bonding": "shortest distance across 1.76 Å (Si–N, the film's atom first); contacts within 1.17 times their covalent radii and 0.7 Å of both atoms' shortest: Si–N 3.9 per nm² at 1.76 Å, N–Ca 3.9 per nm² at 2.18 Å, O–Ca 3.9 per nm² at 2.31 Å", "structure": {"cell_A": [[3.563, 3.563, 0.0], [-3.563, 3.563, 0.0], [0.0, 0.0, 56.0]], "symbols": "Ca N Zn N Ca Ca N Zn N Ca Ca N Zn N Ca Ca N Zn N Ca Ca N Zn N Ca Ca N Zn N Ca Ca N Zn N Ca Ca N Zn N Ca N Si O N Si Si N O Si N N Si O N Si Si N O Si N N Si O N Si Si N O Si N N Si O N Si Si N O Si N", "substrate_atoms": 40, "positions_from_the_learned_potential_A": [[0.0, 0.0, 7.08], [1.78, 1.78, 7.33], [1.78, 1.78, 9.15], [-1.78, 5.34, 10.97], [0.0, 7.13, 11.18], [1.78, 1.78, 13.34], [3.56, 3.56, 13.55], [0.0, 0.0, 15.38], [0.0, 0.0, 17.21], [1.78, 1.78, 17.42], [0.0, 0.0, 19.61], [1.78, 1.78, 19.82], [1.78, 1.78, 21.65], [1.78, 1.78, 23.47], [0.0, 0.0, 23.68], [-1.78, 5.34, 25.89], [3.56, 3.57, 26.35], [3.55, 3.57, 28.15], [-3.52, 3.53, 30.03], [-1.68, 5.22, 30.19], [0.0, 3.56, 7.08], [-1.78, 1.78, 7.33], [-1.78, 1.78, 9.15], [-1.78, 1.78, 10.97], [0.0, 3.56, 11.18], [1.78, 5.34, 13.34], [-0.0, 3.56, 13.55], [-0.0, 3.56, 15.38], [0.0, 3.56, 17.21], [-1.78, 1.78, 17.42], [-0.0, 3.56, 19.61], [1.78, 5.34, 19.82], [1.78, 5.34, 21.65], [-1.78, 1.78, 23.47], [0.0, 3.56, 23.68], [-1.78, 1.78, 25.87], [0.0, 3.56, 25.91], [0.01, 3.57, 27.71], [-0.0, 3.6, 29.48], [-1.79, 1.81, 29.82], [-2.36, 4.07, 48.92], [-1.05, 3.23, 48.54], [0.41, 3.86, 48.45], [-1.1, 1.73, 47.81], [0.26, 0.65, 47.56], [0.89, 4.88, 47.24], [-0.21, 6.19, 46.96], [1.08, 1.28, 46.27], [2.05, 2.49, 45.83], [1.12, 3.97, 45.78], [-0.81, 5.6, 44.31], [0.65, 4.65, 44.26], [-1.69, 1.99, 43.71], [0.49, 3.33, 43.15], [1.85, 2.28, 42.85], [-1.07, 2.93, 42.55], [-2.12, 4.28, 42.25], [2.8, 2.9, 41.7], [0.13, 0.56, 41.14], [-0.83, 2.02, 41.09], [-2.78, 3.63, 39.62], [-1.32, 2.67, 39.56], [-0.1, 3.58, 39.01], [2.08, 4.92, 38.45], [-0.12, 0.31, 38.16], [0.52, 4.52, 37.85], [-0.53, 5.87, 37.55], [0.82, 0.93, 37.0], [1.72, 2.15, 36.44], [0.78, 3.62, 36.4], [-1.19, 5.22, 34.92], [0.33, 4.34, 34.88], [1.49, 5.4, 34.5], [0.21, 3.03, 33.75], [1.51, 1.92, 33.46], [-1.39, 2.58, 33.2], [-2.4, 3.95, 32.74], [-1.03, 6.01, 32.27], [3.31, 3.8, 31.73], [-1.21, 1.57, 31.92]], "relaxed_positions_A": [[0.0, 0.0, 7.08], [1.78, 1.78, 7.33], [1.78, 1.78, 9.15], [-1.78, 5.34, 10.97], [0.0, 7.13, 11.18], [1.78, 1.78, 13.34], [3.56, 3.56, 13.55], [0.0, 0.0, 15.38], [0.0, 0.0, 17.21], [1.78, 1.78, 17.42], [0.0, 0.0, 19.61], [1.78, 1.78, 19.82], [1.78, 1.78, 21.65], [1.78, 1.78, 23.47], [0.0, 0.0, 23.68], [-1.78, 5.34, 25.9], [3.56, 3.56, 26.32], [3.54, 3.57, 28.14], [-3.54, 3.53, 30.03], [-1.71, 5.25, 30.21], [0.0, 3.56, 7.08], [-1.78, 1.78, 7.33], [-1.78, 1.78, 9.15], [-1.78, 1.78, 10.97], [0.0, 3.56, 11.18], [1.78, 5.34, 13.34], [0.0, 3.56, 13.55], [0.0, 3.56, 15.38], [0.0, 3.56, 17.21], [-1.78, 1.78, 17.42], [0.0, 3.56, 19.61], [1.78, 5.34, 19.82], [1.78, 5.34, 21.65], [-1.78, 1.78, 23.47], [0.0, 3.56, 23.68], [-1.78, 1.78, 25.88], [0.0, 3.56, 25.93], [0.01, 3.57, 27.74], [0.0, 3.6, 29.5], [-1.8, 1.81, 29.84], [-2.34, 4.07, 48.93], [-1.03, 3.23, 48.55], [0.43, 3.86, 48.47], [-1.08, 1.73, 47.83], [0.28, 0.65, 47.57], [0.91, 4.88, 47.26], [-0.19, 6.19, 46.98], [1.09, 1.28, 46.29], [2.07, 2.49, 45.85], [1.13, 3.97, 45.8], [-0.79, 5.6, 44.33], [0.66, 4.65, 44.27], [-1.68, 1.99, 43.73], [0.51, 3.33, 43.17], [1.87, 2.28, 42.87], [-1.06, 2.93, 42.56], [-2.1, 4.28, 42.27], [2.81, 2.9, 41.72], [0.14, 0.56, 41.16], [-0.82, 2.02, 41.1], [-2.77, 3.63, 39.64], [-1.31, 2.67, 39.58], [-0.09, 3.58, 39.03], [2.1, 4.92, 38.47], [-0.11, 0.31, 38.18], [0.54, 4.52, 37.87], [-0.51, 5.87, 37.57], [0.84, 0.93, 37.02], [1.73, 2.15, 36.46], [0.79, 3.62, 36.41], [-1.17, 5.22, 34.93], [0.35, 4.34, 34.9], [1.5, 5.41, 34.5], [0.22, 3.04, 33.75], [1.52, 1.92, 33.47], [-1.38, 2.58, 33.21], [-2.39, 3.95, 32.74], [-1.02, 6.01, 32.28], [3.32, 3.8, 31.74], [-1.2, 1.57, 31.92]], "largest_force_eV_per_A": 0.045}, "run_times": ["structure search with the learned potential PET-MAD and D3 (80 atoms): 208 s on 16 vCPUs (AMD EPYC).", "r²SCAN+rVV10 potentials and edges of a bulk crystal in our DFT code, 2 runs (5 to 10 atoms): 7 to 12 s each on 16 vCPUs (AMD EPYC, Intel Xeon).", "HSE06 band edges of a bulk crystal in our DFT code, 2 runs (5 to 10 atoms): 6 to 7 s each on 16 vCPUs (AMD EPYC).", "r²SCAN+rVV10 relaxation of a slab in our DFT code, 3 runs (40 to 80 atoms): 33 to 334 s each on 16 vCPUs (Intel Xeon).", "r²SCAN+rVV10 single point of a slab in our DFT code, 3 runs (40 to 80 atoms): 16 to 69 s each on 16 vCPUs (Intel Xeon)."]}